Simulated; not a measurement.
{"material": "P4/nmm BaHCl(101) on Cmm2 V₂MoO₈(010)", "family": "junctions of semiconductors and insulators", "design": {"substrate": "V2MoO8", "film": "BaHCl", "fit": 1}, "method": "One abrupt interface between two stoichiometric slabs in vacuum, at 0 K, with the film strained to the substrate. Indices are on the axes of each space group's standard setting. Each crystal was relaxed beforehand in r²SCAN+rVV10 in VASP. The learned potential PET-MAD ranked its faces and endings, and with D3 chose the arrangement, and but for magnetic metals and some other magnets set the film's thinning and inner displacements and each slab's far face, which DFT holds as they are. r²SCAN+rVV10 in our DFT code (PAW, 480 eV, dipole correction) relaxed up to 6 Å on each side of the interface, and the same atoms of each slab alone, for up to three pairs of endings. The values are those of the pair with the highest work of separation less the cost of its two cuts, which is the potential's less what the bare slabs gain in DFT. Band edges are those of the unstrained bulk crystals in HSE06, plus any spin–orbit shift from r²SCAN in VASP, lined up by the atoms' potentials in each slab's middle, and followed to the interface along any field there.", "check_against_measurements": {"summary": "The valence offsets were compared with published measurements on 103 pairs, whatever face was measured, and the conduction offsets on 40, many of them derived from measured gaps. They were 0.91 and 0.93 eV off (root mean square). Half of the valence offsets were within 0.38 eV, but 19 missed by over 1 eV, and the worst by 3.9 eV. Sorted afterwards, those with a face that is said to be made neutral by a partly filled plane, or with a warning of a field, did no better than predicting no change, and those with a gap of over 6 eV were about 1.2 eV off. The work and the dipole are unchecked. About a fifth of the library was added after this comparison: most of its magnets, ordered alloys and semimetals, every crystal of over 24 atoms, and those with Pr, Nd or a noble gas.", "properties": {"valence offset": {"bar": "missed, with a mean error in a change of 0.92 eV, against a bar of 0.35 and 1.76 for predicting no change", "least_change_taken_as_resolved": "0.95 eV"}, "conduction offset": {"bar": "missed, with a mean error in a change of 0.70 eV, against a bar of 0.35 and 1.42 for predicting no change", "least_change_taken_as_resolved": "0.95 eV"}}}, "known_limit": "Our DFT code often warns that a k-mesh, which is shifted off Γ, lacks the crystal's symmetry. For 107 bulk crystals with that warning, the HSE06 gaps were within 0.1 eV of VASP's. Its effect on the slabs is untested.", "warnings": ["Nothing tests how far the two crystals would react in time, or whether this interface could be grown. Other faces, endings or oxygen contents can give very different values."], "caution": "Some of these results are doubtful; see the notes after them.", "substrate": {"formula": "V2MoO8", "space_group": "Cmm2", "lattice_lengths_A": [3.654, 19.198, 3.999], "face": "(010)", "cells_in_the_ending": 1, "outer_planes_before_relaxing": "O, VO at 0.4 Å, O at 2.1 Å", "on_the_relaxed_bare_face": "each element's outermost atom lies at a depth of 0.0 Å for O, 1.1 Å for V and 4.7 Å for Mo", "hse06_gap_eV": 1.95, "r2scan_rvv10_gap_without_spin_orbit_coupling_eV": 1.01, "spin_orbit_coupling_included": true, "bare_ionisation_energy_eV": 8.7, "bare_electron_affinity_eV": 6.75}, "film": {"formula": "BaHCl", "space_group": "P4/nmm", "lattice_lengths_A": [4.369, 4.369, 7.188], "face": "(101)", "cells_in_the_ending": 1, "outer_planes_before_relaxing": "Cl, H at 0.6 Å, Ba at 1.3 Å, Ba at 1.7 Å", "on_the_relaxed_bare_face": "each element's outermost atom lies at a depth of 0.0 Å for Cl, 0.4 Å for H and 1.1 Å for Ba", "note": "The lattice lengths are the unstrained crystal's, and the bare levels the strained film's.", "hse06_gap_eV": 4.43, "r2scan_rvv10_gap_without_spin_orbit_coupling_eV": 3.65, "spin_orbit_coupling_included": true, "bare_ionisation_energy_eV": 6.64, "bare_electron_affinity_eV": 2.21}, "fit": "2 cells of BaHCl(101) on 5 of V₂MoO₈(010), with [10-1] along [201], in 73.1 Å² and 225 atoms; the film is strained by +3.5% and −3.9% in the plane and +0.2% along its normal", "values": {"valence_offset_eV": 1.14, "conduction_offset_eV": 3.62, "work_of_separation_J_per_m2": 0.65, "shortest_distance_across_A": 1.64, "interface_dipole_eV": -0.92, "alignment": "staggered (type II), with the lower conduction edge in V₂MoO₈ and the higher valence edge in BaHCl"}, "standard_errors": {}, "definitions": {"valence_offset_eV": "The film's valence edge less the substrate's.", "conduction_offset_eV": "The film's conduction edge less the substrate's.", "work_of_separation_J_per_m2": "The energy to part the interface into two relaxed slabs, with the film still strained.", "shortest_distance_across_A": "The shortest distance between an atom of the substrate and one of the film.", "interface_dipole_eV": "How far joining raises the film's levels against the substrate's, from where a common vacuum level puts them."}, "search": ["the learned potential PET-MAD, with D3's dispersion, relaxed 32 placings, and has a work of separation of 0.88 J/m² for this one", "V₂MoO₈ ends, before relaxing and in one cell of its face, in O, VO at 0.4 Å, O at 2.1 Å", "BaHCl ends, before relaxing and in one cell of its face, in Cl, H at 0.6 Å, Ba at 1.3 Å, Ba at 1.7 Å"], "other_endings": [], "bonding": "shortest distance across 1.64 Å (H–V, the film's atom first); contacts within 1.17 times their covalent radii and 0.7 Å of both atoms' shortest: H–V 2.7 per nm² at 1.64–1.78 Å, Cl–V 1.4 per nm² at 2.56 Å, Ba–O 9.6 per nm² at 2.69–2.99 Å", "structure": {"cell_A": [[-7.308, 3.999, 0.0], [-3.654, -7.998, 0.0], [0.0, 0.0, 60.48]], "symbols": "O V O O Mo O O O O V O O V O O Mo O O O O V O O V O O Mo O O O O V O O V O O Mo O O O O V O O V O O Mo O O O O V O O V O O Mo O O O O V O O V O O Mo O O O O V O O V O O Mo O O O O V O O V O O Mo O O O O V O O V O O Mo O O O O V O O V O O Mo O O O O V O O V O O Mo O O O O V O O V O O Mo O O O O V O O V O O Mo O O O O V O O V O O Mo O O O O V O Cl H Ba Ba H Cl Cl H Ba Ba H Cl Cl H Ba Ba H Cl Cl H Ba Ba H Cl Cl H Ba Ba H Cl Cl H Ba Ba H Cl Cl H Ba Ba H Cl Cl H Ba Ba H Cl Cl H Ba Ba H Cl Cl H Ba Ba H Cl", "substrate_atoms": 165, "positions_from_the_learned_potential_A": [[-5.6, -0.55, 7.1], [-3.59, -0.22, 7.51], [-7.37, -2.63, 7.27], [-7.31, -0.4, 9.24], [-7.44, -0.09, 11.11], [-7.39, -2.39, 11.12], [-5.54, -0.47, 11.12], [-3.65, -0.39, 12.98], [-7.31, -2.42, 14.7], [-7.31, -0.03, 14.71], [-5.48, -0.35, 15.11], [-7.31, -0.35, 16.69], [-5.48, -0.03, 17.09], [-5.48, -2.42, 17.1], [-5.48, -0.39, 18.83], [-5.48, -0.1, 20.7], [-5.48, -2.4, 20.7], [-7.31, -0.46, 20.7], [-5.48, -0.39, 22.58], [-5.48, -2.42, 24.3], [-5.48, -0.03, 24.31], [-7.31, -0.35, 24.71], [-5.48, -0.35, 26.29], [-3.65, -0.03, 26.69], [-7.31, -2.42, 26.7], [-7.31, -0.39, 28.43], [-7.38, -0.08, 30.24], [-7.33, -2.37, 30.25], [-5.52, -0.46, 30.27], [-3.84, -0.26, 32.23], [-6.42, -1.97, 33.97], [-7.44, -0.42, 33.89], [-4.34, -0.47, 35.23], [-9.26, -4.55, 7.1], [-7.24, -4.22, 7.51], [-7.37, 1.37, 7.27], [-7.31, 3.6, 9.24], [-0.13, -0.09, 11.11], [-7.39, 1.61, 11.12], [-9.19, -4.47, 11.12], [-7.31, -4.39, 12.98], [-7.31, 1.58, 14.7], [-7.31, 3.97, 14.71], [-9.14, -4.35, 15.11], [-7.31, 3.65, 16.69], [-9.14, -4.03, 17.09], [-5.48, 1.58, 17.1], [-9.14, -4.39, 18.83], [-9.14, -4.1, 20.7], [-5.48, 1.6, 20.7], [-7.31, 3.53, 20.7], [-9.14, -4.39, 22.58], [-5.48, 1.58, 24.3], [-9.14, -4.03, 24.31], [-7.31, 3.65, 24.71], [-9.14, -4.35, 26.29], [-7.31, -4.03, 26.69], [-7.31, 1.58, 26.7], [-7.31, 3.6, 28.43], [-7.36, 3.84, 30.26], [-7.37, 1.62, 30.2], [-9.12, -4.48, 30.31], [-7.3, -4.11, 32.3], [-7.01, 1.1, 34.4], [-7.38, 3.63, 33.84], [-7.79, -3.94, 35.11], [-1.95, -0.55, 7.1], [-7.24, 3.78, 7.51], [-3.72, -2.63, 7.27], [-3.66, -0.4, 9.24], [-3.78, -0.09, 11.11], [-3.74, -2.39, 11.12], [-1.88, -0.47, 11.12], [-7.31, 3.6, 12.98], [-3.65, -2.42, 14.7], [-3.65, -0.03, 14.71], [-1.83, -0.35, 15.11], [-3.65, -0.35, 16.69], [-1.83, -0.03, 17.09], [-1.83, -2.42, 17.1], [-1.83, -0.39, 18.83], [-1.83, -0.1, 20.7], [-1.83, -2.4, 20.7], [-3.65, -0.46, 20.7], [-1.83, -0.39, 22.58], [-1.83, -2.42, 24.3], [-1.83, -0.03, 24.31], [-3.65, -0.35, 24.71], [-1.83, -0.35, 26.29], [-7.31, 3.97, 26.69], [-3.65, -2.42, 26.7], [-3.65, -0.39, 28.43], [-3.74, -0.06, 30.34], [-3.7, -2.47, 30.41], [-1.85, -0.45, 30.44], [-7.1, 3.33, 32.19], [-3.41, -2.53, 33.45], [-3.35, -0.1, 33.95], [-1.69, -0.81, 34.28], [-5.6, -4.55, 7.1], [-3.59, -4.22, 7.51], [-3.72, 1.37, 7.27], [-7.31, -4.4, 9.24], [-7.44, -4.09, 11.11], [-3.74, 1.61, 11.12], [-5.54, -4.47, 11.12], [-3.65, -4.39, 12.98], [-3.65, 1.58, 14.7], [-7.31, -4.03, 14.71], [-5.48, -4.35, 15.11], [-7.31, -4.35, 16.69], [-5.48, -4.03, 17.09], [-5.48, -6.42, 17.1], [-5.48, -4.39, 18.83], [-5.48, -4.1, 20.7], [-5.48, -6.39, 20.7], [-7.31, -4.46, 20.7], [-5.48, -4.39, 22.58], [-5.48, -6.42, 24.3], [-5.48, -4.03, 24.31], [-7.31, -4.35, 24.71], [-5.48, -4.35, 26.29], [-3.65, -4.03, 26.69], [-3.65, 1.58, 26.7], [-7.31, -4.39, 28.43], [-7.36, -4.07, 30.26], [-3.69, 1.64, 30.3], [-5.52, -4.51, 30.34], [-3.68, -4.71, 32.12], [-3.14, 1.5, 34.14], [-6.72, -3.67, 33.85], [-5.21, -4.37, 34.32], [-9.26, -0.55, 7.1], [-7.24, -0.22, 7.51], [-3.72, -6.63, 7.27], [-3.66, -4.4, 9.24], [-3.78, -4.09, 11.11], [-3.74, -6.39, 11.12], [-9.19, -0.47, 11.12], [-7.31, -0.39, 12.98], [-3.65, -6.42, 14.7], [-3.65, -4.03, 14.71], [-9.14, -0.35, 15.11], [-3.65, -4.35, 16.69], [-9.14, -0.03, 17.09], [-9.14, -2.42, 17.1], [-9.14, -0.39, 18.83], [-9.14, -0.1, 20.7], [-9.14, -2.4, 20.7], [-3.65, -4.46, 20.7], [-9.14, -0.39, 22.58], [-9.14, -2.42, 24.3], [-9.14, -0.03, 24.31], [-3.65, -4.35, 24.71], [-9.14, -0.35, 26.29], [-7.31, -0.03, 26.69], [-3.65, -6.42, 26.7], [-3.65, -4.39, 28.43], [-3.72, -4.15, 30.25], [-3.66, -6.46, 30.29], [-9.16, -0.49, 30.33], [-7.31, -0.29, 32.18], [-3.55, -6.78, 34.08], [-3.52, -4.09, 33.68], [-9.13, -0.73, 34.08], [-2.19, -1.28, 53.38], [-5.21, 0.21, 52.95], [-3.04, 1.6, 52.24], [-7.3, 1.27, 51.76], [-5.26, 2.72, 51.14], [-0.78, 0.21, 50.37], [-4.31, -0.23, 49.78], [-7.14, 1.24, 49.15], [-5.11, 2.69, 48.39], [-1.98, -1.65, 48.06], [-7.25, 3.78, 47.28], [-2.8, 1.28, 46.7], [-6.3, 0.8, 45.99], [-1.84, -1.69, 45.41], [-7.11, 3.74, 44.63], [-3.95, -0.57, 44.32], [-1.92, 0.86, 43.54], [-4.77, 2.36, 42.95], [-8.27, 1.88, 42.25], [-3.81, -0.61, 41.67], [-1.78, 0.82, 40.89], [-5.89, 0.46, 40.44], [-3.91, 1.87, 39.82], [-6.7, 3.31, 39.29], [-3.15, -1.08, 38.76], [-5.86, 0.59, 37.77], [-3.86, 1.93, 36.75], [-8.04, 1.7, 36.85], [-6.4, 3.18, 35.12], [-1.24, 0.67, 36.87], [-4.02, -5.28, 53.38], [-7.04, -3.79, 52.95], [-4.87, -2.4, 52.24], [-9.12, -2.73, 51.76], [-7.08, -1.28, 51.14], [-2.6, -3.79, 50.37], [-6.14, -4.23, 49.78], [-8.97, -2.75, 49.15], [-6.94, -1.31, 48.39], [-3.81, -5.65, 48.06], [-9.08, -0.22, 47.28], [-4.62, -2.71, 46.7], [-8.12, -3.2, 45.99], [-3.66, -5.69, 45.41], [-8.94, -0.26, 44.63], [-5.78, -4.57, 44.32], [-3.75, -3.14, 43.54], [-6.6, -1.64, 42.95], [-10.1, -2.12, 42.25], [-5.63, -4.61, 41.67], [-3.6, -3.18, 40.89], [-7.67, -3.59, 40.39], [-5.78, -2.0, 39.83], [-8.57, -0.62, 39.12], [-5.1, -4.77, 38.83], [-7.67, -3.53, 37.82], [-5.63, -1.97, 37.06], [-9.49, -2.4, 36.44], [-7.51, -0.79, 35.81], [-3.28, -3.64, 36.28]], "relaxed_positions_A": [[-5.6, -0.55, 7.1], [-3.59, -0.22, 7.51], [-7.37, -2.63, 7.27], [-7.31, -0.4, 9.24], [-7.44, -0.09, 11.11], [-7.39, -2.39, 11.12], [-5.54, -0.47, 11.12], [-3.65, -0.39, 12.98], [-7.31, -2.42, 14.7], [-7.31, -0.03, 14.71], [-5.48, -0.35, 15.11], [-7.31, -0.35, 16.69], [-5.48, -0.03, 17.09], [-5.48, -2.42, 17.1], [-5.48, -0.39, 18.83], [-5.48, -0.1, 20.7], [-5.48, -2.4, 20.7], [-7.31, -0.46, 20.7], [-5.48, -0.39, 22.58], [-5.48, -2.42, 24.3], [-5.48, -0.03, 24.31], [-7.31, -0.35, 24.71], [-5.48, -0.35, 26.29], [-3.65, -0.03, 26.69], [-7.31, -2.42, 26.7], [-7.31, -0.39, 28.43], [-7.49, -0.07, 30.31], [-7.49, -2.39, 30.3], [-5.58, -0.5, 30.1], [-4.04, -0.25, 32.19], [-6.48, -2.2, 33.76], [-7.38, -0.56, 33.9], [-4.27, -0.53, 35.24], [-9.26, -4.55, 7.1], [-7.24, -4.22, 7.51], [-7.37, 1.37, 7.27], [-7.31, 3.6, 9.24], [-0.13, -0.09, 11.11], [-7.39, 1.61, 11.12], [-9.19, -4.47, 11.12], [-7.31, -4.39, 12.98], [-7.31, 1.58, 14.7], [-7.31, 3.97, 14.71], [-9.14, -4.35, 15.11], [-7.31, 3.65, 16.69], [-9.14, -4.03, 17.09], [-5.48, 1.58, 17.1], [-9.14, -4.39, 18.83], [-9.14, -4.1, 20.7], [-5.48, 1.6, 20.7], [-7.31, 3.53, 20.7], [-9.14, -4.39, 22.58], [-5.48, 1.58, 24.3], [-9.14, -4.03, 24.31], [-7.31, 3.65, 24.71], [-9.14, -4.35, 26.29], [-7.31, -4.03, 26.69], [-7.31, 1.58, 26.7], [-7.31, 3.6, 28.43], [-7.5, 3.88, 30.24], [-7.47, 1.64, 30.27], [-9.22, -4.52, 30.21], [-7.36, -4.31, 32.21], [-6.8, 0.8, 34.57], [-7.47, 3.99, 33.75], [-7.87, -3.97, 35.11], [-1.95, -0.55, 7.1], [-7.24, 3.78, 7.51], [-3.72, -2.63, 7.27], [-3.66, -0.4, 9.24], [-3.78, -0.09, 11.11], [-3.74, -2.39, 11.12], [-1.88, -0.47, 11.12], [-7.31, 3.6, 12.98], [-3.65, -2.42, 14.7], [-3.65, -0.03, 14.71], [-1.83, -0.35, 15.11], [-3.65, -0.35, 16.69], [-1.83, -0.03, 17.09], [-1.83, -2.42, 17.1], [-1.83, -0.39, 18.83], [-1.83, -0.1, 20.7], [-1.83, -2.4, 20.7], [-3.65, -0.46, 20.7], [-1.83, -0.39, 22.58], [-1.83, -2.42, 24.3], [-1.83, -0.03, 24.31], [-3.65, -0.35, 24.71], [-1.83, -0.35, 26.29], [-7.31, 3.97, 26.69], [-3.65, -2.42, 26.7], [-3.65, -0.39, 28.43], [-3.89, -0.08, 30.33], [-3.77, -2.42, 30.41], [-1.92, -0.45, 30.49], [-7.01, 3.68, 32.15], [-3.55, -2.56, 33.49], [-3.47, -0.0, 33.89], [-1.76, -0.62, 33.89], [-5.6, -4.55, 7.1], [-3.59, -4.22, 7.51], [-3.72, 1.37, 7.27], [-7.31, -4.4, 9.24], [-7.44, -4.09, 11.11], [-3.74, 1.61, 11.12], [-5.54, -4.47, 11.12], [-3.65, -4.39, 12.98], [-3.65, 1.58, 14.7], [-7.31, -4.03, 14.71], [-5.48, -4.35, 15.11], [-7.31, -4.35, 16.69], [-5.48, -4.03, 17.09], [-5.48, -6.42, 17.1], [-5.48, -4.39, 18.83], [-5.48, -4.1, 20.7], [-5.48, -6.39, 20.7], [-7.31, -4.46, 20.7], [-5.48, -4.39, 22.58], [-5.48, -6.42, 24.3], [-5.48, -4.03, 24.31], [-7.31, -4.35, 24.71], [-5.48, -4.35, 26.29], [-3.65, -4.03, 26.69], [-3.65, 1.58, 26.7], [-7.31, -4.39, 28.43], [-7.51, -4.09, 30.31], [-3.78, 1.62, 30.29], [-5.59, -4.44, 30.26], [-3.81, -4.7, 32.1], [-3.35, 1.61, 34.1], [-6.79, -3.88, 33.85], [-5.24, -4.41, 34.44], [-9.26, -0.55, 7.1], [-7.24, -0.22, 7.51], [-3.72, -6.63, 7.27], [-3.66, -4.4, 9.24], [-3.78, -4.09, 11.11], [-3.74, -6.39, 11.12], [-9.19, -0.47, 11.12], [-7.31, -0.39, 12.98], [-3.65, -6.42, 14.7], [-3.65, -4.03, 14.71], [-9.14, -0.35, 15.11], [-3.65, -4.35, 16.69], [-9.14, -0.03, 17.09], [-9.14, -2.42, 17.1], [-9.14, -0.39, 18.83], [-9.14, -0.1, 20.7], [-9.14, -2.4, 20.7], [-3.65, -4.46, 20.7], [-9.14, -0.39, 22.58], [-9.14, -2.42, 24.3], [-9.14, -0.03, 24.31], [-3.65, -4.35, 24.71], [-9.14, -0.35, 26.29], [-7.31, -0.03, 26.69], [-3.65, -6.42, 26.7], [-3.65, -4.39, 28.43], [-3.85, -4.11, 30.25], [-3.8, -6.42, 30.2], [-9.24, -0.46, 30.38], [-7.11, -0.32, 32.08], [-3.5, -6.46, 34.16], [-3.58, -4.13, 33.7], [-9.07, -0.54, 33.87], [-2.06, -1.39, 53.36], [-5.08, 0.1, 52.94], [-2.91, 1.48, 52.23], [-7.16, 1.16, 51.75], [-5.12, 2.61, 51.12], [-0.64, 0.09, 50.36], [-4.18, -0.35, 49.77], [-7.01, 1.13, 49.14], [-4.98, 2.57, 48.38], [-1.84, -1.77, 48.05], [-7.12, 3.67, 47.27], [-2.66, 1.17, 46.68], [-6.16, 0.69, 45.98], [-1.7, -1.8, 45.4], [-6.98, 3.63, 44.62], [-3.82, -0.69, 44.3], [-1.78, 0.75, 43.52], [-4.63, 2.25, 42.94], [-8.13, 1.77, 42.24], [-3.67, -0.72, 41.66], [-1.64, 0.71, 40.88], [-5.76, 0.38, 40.54], [-3.8, 1.8, 39.72], [-6.54, 3.31, 39.14], [-2.96, -1.2, 38.68], [-5.73, 0.46, 37.79], [-3.72, 1.88, 36.92], [-7.89, 1.56, 36.92], [-6.48, 3.19, 34.78], [-1.22, 0.4, 36.54], [-3.88, -5.39, 53.36], [-6.9, -3.9, 52.94], [-4.74, -2.51, 52.23], [-8.99, -2.84, 51.75], [-6.95, -1.39, 51.12], [-2.47, -3.9, 50.36], [-6.0, -4.35, 49.77], [-8.83, -2.87, 49.14], [-6.8, -1.42, 48.38], [-3.67, -5.77, 48.05], [-8.95, -0.33, 47.27], [-4.49, -2.83, 46.68], [-7.99, -3.31, 45.98], [-3.53, -5.8, 45.4], [-8.8, -0.37, 44.62], [-5.64, -4.69, 44.3], [-3.61, -3.25, 43.52], [-6.46, -1.75, 42.94], [-9.96, -2.23, 42.24], [-5.5, -4.72, 41.66], [-3.47, -3.29, 40.88], [-7.56, -3.66, 40.52], [-5.64, -2.11, 39.77], [-8.41, -0.68, 39.1], [-4.83, -5.01, 38.67], [-7.52, -3.59, 37.86], [-5.49, -2.1, 37.1], [-9.53, -2.49, 36.76], [-7.52, -1.15, 35.57], [-3.13, -3.71, 36.19]], "largest_force_eV_per_A": 0.039}, "notes_on_the_results": {"warnings": ["Alone, the slab of V₂MoO₈ has states deep in its gap, as a face that isn't fully reconstructed does. Its bare levels, the dipole and the work may therefore be far from a real surface's, and so may the line-up where the crystals hardly bond.", "The slab of BaHCl carries a field, by which its levels are put 0.14 eV higher at the interface than in its middle. The values are less sure for that.", "The joined cell has rearranged, moving an atom of O in V₂MoO₈ by 1.5 Å and an atom of H in BaHCl by 1.5 Å, and another search could end elsewhere.", "The crystals have begun to react or mix, and the values include that. These atoms have lost at least half of their shortest bonds to their own crystal, and are bonded to the other: 1 O of V₂MoO₈ (from V to Ba).", "Alone, the slab of V₂MoO₈ has rearranged, moving an atom of O by 2.5 Å. Its bare levels are that slab's, and the work is measured against it."]}, "run_times": ["structure search with the learned potential PET-MAD and D3 (225 atoms): 538 s on 16 vCPUs (Intel Xeon).", "r²SCAN+rVV10 potentials and edges of a bulk crystal in our DFT code, 2 runs (6 to 11 atoms): 5 to 14 s each on 16 vCPUs (AMD EPYC, Intel Xeon).", "HSE06 band edges of a bulk crystal in our DFT code, 2 runs (6 to 11 atoms): 6 to 19 s each on 16 vCPUs (AMD EPYC, Intel Xeon).", "r²SCAN+rVV10 relaxation of a slab in our DFT code, 3 runs (60 to 225 atoms): 64 to 2,171 s each on 16 vCPUs (AMD EPYC, Intel Xeon).", "r²SCAN+rVV10 single point of a slab in our DFT code (225 atoms): 341 s on 60 vCPUs (Intel Xeon).", "r²SCAN+rVV10 single point of a slab in our DFT code, 2 runs (60 to 165 atoms): 63 to 212 s each on 16 vCPUs (Intel Xeon)."]}